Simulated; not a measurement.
{"formula": "FrAgO", "space_group": "I4/mmm", "property": "Bader charges", "method": {"name": "r²SCAN+rVV10, with Bader's analysis of the density", "program": "our DFT code", "known_error": "In our tests on over 100 crystals, our DFT code's and VASP's mean charges of an element differed by 0.01 e in the median, and by about 0.3 e at most, in perchlorates, where our DFT code's match a calculation with all the electrons."}, "notes": ["A Bader charge is not an oxidation state: in a salt it's usually smaller, and in an alloy it also counts how the atoms share the space.", "Our own script averages the atoms' charges, and gives any maximum of the density on a bond between two like atoms of a non-metal or metalloid to those atoms.", "The values leave out spin–orbit coupling.", "The remaining notes are on the crystal's structure and ground state.", "Nearly all the compounds of Fr from which the hull is built are copies of like elements' compounds, so a missing competing phase is likelier than usual.", "r²SCAN+rVV10 puts Cu's and Ag's filled d levels too high, so such a compound's gap is typically 0.8 to 1.5 eV too narrow, and can close."], "structure": {"cell": {"a": 10.207, "c": 6.289}, "sites": [["Fr", "8i", 0.2996, 0, 0], ["Ag", "8h", 0.3583, 0.3583, 0], ["O", "8j", 0.2162, 0.5, 0]], "relaxed_in": "r²SCAN+rVV10", "starting_structure": "a guess, made by putting other elements into another crystal's structure, with its cell estimated from like compounds, by learned potentials and a fit to DFT's volumes"}, "values": {"mean_charges_e": {"Fr": 0.81, "Ag": 0.34, "O": -1.15}, "mean_basin_volumes_Å3": {"Fr": 39.5, "Ag": 26.8, "O": 14.8}}, "ground_state": {"method": "r²SCAN+rVV10", "program": "our DFT code", "energy_above_hull_meV_per_atom": 0, "magnetic_order": "none"}, "run_times": {"this_property": ["Our DFT code, r²SCAN+rVV10 single point with Bader charges (12 atoms, 160 k-points): 77 s on 4 vCPUs (Intel Xeon)."]}}